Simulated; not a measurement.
{"reaction": "ZrCl4 + CH3CH2OH → Zr(CH3CH2O)Cl3 + HCl", "what": "Protolysis in the gas: the CH3CH2O of CH3CH2OH takes the place of Cl on Zr, and that leaves with its H.", "about": "One reaction of two uncharged molecules in the gas. The first is a precursor for atomic layer or chemical vapour deposition, a fragment of one or the product of its earlier exchanges, and the other a co-reactant, etchant, by-product or radical that it may meet. Such reactions run where doses overlap, and are only analogues of those on a surface. The reaction was listed by rule, so the same pair may react faster in another way, and its molecules may never have been made. Each is taken as a monomer, though some, such as BH3 and many of Al's, dimerise. Formulas show which atoms are joined, and no multiple bonds.", "method": {"program": "PySCF 2.15.1, in Gaussian basis sets with density fitting. Elements beyond Kr have scalar-relativistic core potentials, and lighter ones no relativity.", "search": "The learned potential OrbMol-v2 searched each molecule's shapes, conformers and spins. It sought the path from random guesses with the bonds half made, and by drawing the free molecules together, and followed each saddle down on both sides. Isomers of one complex are taken to interconvert freely.", "structures": "The lowest few forms of each molecule and the lowest path's saddles were relaxed in ωB97X-D3(BJ), in def2-TZVP with def2-SVP on C and H. So were that path's intermediates, and the reactants' complex and the deepest one where the potential binds them by over 34 kJ/mol, in one whole spin. That functional also gave the harmonic vibrations (by finite differences), the dipoles, the Mayer bond orders and the Hirshfeld charges, whose free atoms are spherical, spin-restricted Hartree–Fock ones.", "energies": "Single points on those structures in def2-TZVPD, with no counterpoise correction. ωB97M-V is the main method, and each molecule has the spin that is lowest in it. Open shells are unrestricted, and so is a singlet saddle, pair's complex or molecule with a partly filled d shell, where ωB97X-D3(BJ) finds that lower. Those states were tested for stability only in that functional, from which the others start. The d⁰ molecules of Cr, Ru and Os were tested too, unless a doubt says otherwise, but are taken as open shells only where all four functionals prefer that by 8 kJ/mol or more, since exact exchange favours it. Other singlet molecules are restricted and untested. r²SCAN has no exact exchange, and usually puts barriers too low. Spin–orbit coupling is left out, but for the levels of free O, OH and halogen atoms, which are from separate first-order PBE0 runs in our DFT code.", "CCSD(T)": "On restricted Hartree–Fock orbitals with a frozen core, in def2-TZVPP, plus MP2's change on going to def2-QZVPP. It isn't extrapolated to a complete basis. Transition metals' outer s and p shells, and the d shells of Ga to Br and In to I, are correlated in these valence bases with no counterpoise correction, which overbinds their saddles and complexes (by up to 26 kJ/mol, or 39%, in a few tests in MP2).", "thermal_terms": "Ideal gases at 1 bar, of rigid rotors with unscaled harmonic vibrations, each in one conformer. The entropy of modes under about 100 cm⁻¹ is damped by Grimme's formula. All the methods share these terms.", "rates": "Transition-state theory from the free reactants over each saddle, with Eckart's tunnelling. That is in series with their meeting, as hard spheres 5 Å across, and with the products' parting, by detailed balance with such a meeting (or for a single product, with its falling apart at kT/h). They're forward rates, in the limit of high pressure, with any complex in a steady state. An error of 10 kJ/mol changes one eightfold at 300 °C. The shared entropies' error can be tenfold too, and isn't in the spread."}, "known_errors": ["Against measurements on small molecules, ωB97M-V missed three of our five marks. Its reaction enthalpies are off by 7 kJ/mol on average (8%) in 27 cases with no transition metal, which passed, and by 20 (24%) in 14 with one, which missed. Its 16 rates of abstraction are off threefold on average, which passed. Its 12 other rates are off twentyfold, and their changes between like cases by 106%, which missed. The worst are its only two of transition metals: Ti(NMe2)4 with NH3 is ten million times too slow, for no known reason, and Fe(CO)4 with H2, which changes spin, 20,000 times too fast. Its 20 activation energies are off by 7 kJ/mol (42%), which missed. In that order CCSD(T), which lacks that Ti case, is off by 6%, 16%, elevenfold, eightfold and 21%. Four more cases have no calculated rate. Nearly all the rates are of silanes and germanes, and none is of Mo, W, Ru, Rh or Ir, nor of an exchange between centres, a silylation, an addition to an oxo or a transfer of O.", "In 47 random cases with a rate, most of them small, a separate search from other random starts gave one over ten times higher in 1 (2%), by 300,000 times, and over ten times lower in 2.", "DFT refines only the potential's lowest saddle for a stage, unless that fails. "], "molecules": {"ZrCl4": {"spin": "singlet", "reacting_bonds": ["Zr–Cl 2.31 Å, order 1.12"], "charges_e": ["Zr +0.63"], "dipole_D": 0.01, "symmetry_number": 12}, "CH3CH2OH": {"spin": "singlet", "reacting_bonds": ["H–O 0.96 Å, order 0.98"], "dipole_D": 1.66, "symmetry_number": 1}, "Zr(CH3CH2O)Cl3": {"spin": "singlet", "reacting_bonds": ["Zr–O 1.86 Å, order 1.08"], "charges_e": ["Zr +0.69"], "dipole_D": 3.86, "symmetry_number": 1}, "HCl": {"spin": "singlet", "reacting_bonds": ["H–Cl 1.28 Å, order 0.99"], "dipole_D": 1.26, "symmetry_number": 1}}, "reaction_enthalpy_at_298_K_kJ_mol": {"ωB97M-V": -11.9, "PW6B95-D3(BJ)": -8.0, "PBE0-D3(BJ)": -6.1, "r²SCAN-D4": -7.6, "CCSD(T)": -14.2, "range": "8.1 kJ/mol, 85% of their mean size", "signs": "agree"}, "of_which_zero_point_kJ_mol": -10.9, "reaction_entropy_at_298_K_J_mol_K": 10.1, "ωB97M-V_reaction_free_energy_at_1_bar_kJ_mol": {"100 °C": -14.9, "200 °C": -15.0, "300 °C": -15.0, "400 °C": -15.0}, "paths": [{"whole_spin": "singlet", "tries": 264, "path": "The lowest found. A lower one may exist.", "stages": [{"saddle_between": "the reactants' complex and the products' complex, by descents in DFT", "imaginary_mode_cm-1": "444i", "enthalpy_over_the_free_reactants_at_298_K_kJ_mol": {"ωB97M-V": -5.7, "PW6B95-D3(BJ)": -0.4, "PBE0-D3(BJ)": -6.8, "r²SCAN-D4": -12.5, "CCSD(T)": -7.4, "range": "12.1 kJ/mol, of values near zero", "signs": "too near zero to tell"}, "of_which_zero_point_kJ_mol": -9.5, "entropy_at_298_K_J_mol_K": -154.5, "parting": ["Zr–Cl 2.77 Å, order 0.41", "H–O 1.41 Å, order 0.21"], "forming": ["Zr–O 2.00 Å, order 0.77", "H–Cl 1.42 Å, order 0.69"], "charge_on_the_first_reactants_atoms_e": -0.05, "structure_Å": "Zr 0.00 0.00 0.00; Cl 1.92 1.11 0.71; Cl -1.97 0.58 1.11; Cl 0.39 -2.17 0.77; Cl -0.48 2.08 -1.76; C 1.78 -1.76 -2.92; H 2.04 -2.61 -3.56; H 2.29 -1.88 -1.95; H 2.15 -0.84 -3.40; C 0.27 -1.69 -2.73; H -0.25 -1.58 -3.69; H -0.10 -2.60 -2.23; O -0.09 -0.57 -1.91; H -0.31 0.78 -2.28"}], "lowest_complexes_found": [{"what": "the reactants' complex", "enthalpy_over_the_free_reactants_at_298_K_kJ_mol": {"ωB97M-V": -83.8, "PW6B95-D3(BJ)": -77.7, "PBE0-D3(BJ)": -76.7, "r²SCAN-D4": -78.2, "range": "7.1 kJ/mol, 9% of their mean size", "signs": "agree"}, "entropy_at_298_K_J_mol_K": -144.6, "parting": ["Zr–Cl 2.37 Å, order 0.97", "H–O 0.97 Å, order 0.94"], "forming": ["Zr–O 2.30 Å, order 0.29", "H–Cl 2.66 Å, order 0.00"], "charge_on_the_first_reactants_atoms_e": -0.24}]}], "rates": {"°C": [100, 200, 300, 400], "log10_rate_constant_cm3_per_molecule_and_s": {"ωB97M-V": [-13.8, -13.9, -13.9, -13.9], "PW6B95-D3(BJ)": [-14.5, -14.5, -14.4, -14.3], "PBE0-D3(BJ)": [-13.6, -13.7, -13.8, -13.8], "r²SCAN-D4": [-12.8, -13.1, -13.3, -13.3], "CCSD(T)": [-13.6, -13.7, -13.7, -13.7], "range": [1.7, 1.4, 1.1, 1.0]}, "ωB97M-V_log10_chance_per_collision": [-4.3, -4.5, -4.5, -4.6], "ωB97M-V_limited_at_300_°C_by": "a saddle", "ωB97M-V_tunnelling_factor_at_the_highest_saddle": [1.0, 1.0, 1.0, 1.0]}, "run_times": ["search over shapes, conformers and spins, with the learned potential OrbMol-v2, 4 runs (2 to 12 atoms): 10 to 34 s each on 4 vCPUs (AMD EPYC, Intel Xeon).", "ωB97X-D3(BJ) relaxations and vibrations, and single points in four functionals, in PySCF, 2 runs (5 to 12 atoms): 164 to 1,002 s each on 8 vCPUs (AMD EPYC).", "ωB97X-D3(BJ) relaxations and vibrations, and single points in four functionals, in PySCF, 2 runs (2 to 9 atoms): 8 to 112 s each on 4 vCPUs (AMD EPYC, Intel Xeon).", "search for a reaction's path, with the learned potential OrbMol-v2, 2 runs (14 atoms): 334 to 467 s each on 16 vCPUs (AMD EPYC).", "ωB97X-D3(BJ) saddle search and vibrations, and single points in four functionals, in PySCF (14 atoms): 2,767 s on 8 vCPUs (Intel Xeon).", "ωB97X-D3(BJ) relaxation of a complex, its vibrations, and single points in four functionals, in PySCF (14 atoms): 1,437 s on 8 vCPUs (Intel Xeon).", "CCSD(T) in a triple-zeta basis, and MP2 in that and a quadruple-zeta one, in PySCF (14 atoms): 4,585 s on 32 vCPUs (AMD EPYC).", "CCSD(T) in a triple-zeta basis, and MP2 in that and a quadruple-zeta one, in PySCF (5 atoms): 273 s on 8 vCPUs (AMD EPYC).", "CCSD(T) in a triple-zeta basis, and MP2 in that and a quadruple-zeta one, in PySCF, 2 runs (2 to 9 atoms): 4 to 73 s each on 4 vCPUs (AMD EPYC, Intel Xeon).", "CCSD(T) in a triple-zeta basis, and MP2 in that and a quadruple-zeta one, in PySCF (12 atoms): 4,013 s on 16 vCPUs (Intel Xeon)."]}